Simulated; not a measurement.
{"series": "Diffusion of Cl along grain boundaries of Au (fcc)", "what_changes": "the boundary", "about": "These values are gathered from the members' own records, and the series may have further members that aren't given here. A pair of members is compared in the methods that have both. The methods disagree on it if two put it in opposite orders, each by more than any stated margin, and it's otherwise too close to tell if one is within that margin. Signs are counted likewise. A percentage is null where the mean size is within the margin. Agreement between methods doesn't show that they're right.", "quantities": [{"quantity": "activation energy in the easiest direction, in eV", "methods_and_checks": ["r²SCAN forms and saddles in the DFT code, from a learned potential's search, with the other methods as single points on those structures, scaled to their own lattices. They're at 0 K, with one defect in a small periodic cell. Each activation energy counts from the lowest state in its own cell, so a boundary that binds the mover can have a higher one than the crystal and still carry more. H, B, C, N and O were made to travel only as interstitials. This sort missed its lab check, of activation energies in metals. Differences between guests in one metal were off by 0.41 eV, or 148% of their measured size. Differences between metals' self-diffusion were off by 0.50 eV, or 54% of their measured size. Most guests' measurements are of the triple product, which includes segregation, and were compared with the route's top over the guest in the perfect crystal. The median of three of our higher-energy boundaries stood for a polycrystal. Each was taken in its easiest direction, though a real polycrystal needs the harder ones too."], "members": [{"member": "Σ11 (113)[1-10] symmetric tilt boundary", "r²SCAN": 0.83, "PBEsol": 0.89, "RPBE": 0.72}, {"member": "Σ5 (210)[001] symmetric tilt boundary", "note": "For Cl in place of Au, with one Au vacancy, at the boundary: at its highest point along [001] the two sides have sheared by 0.4 Å, which one defect couldn't do to a wide boundary, so that barrier may depend on the cell's width. For Cl as an interstitial, or on a site beside an interstitial Au atom, at the boundary: in this narrow cell it can travel through its periodic image, by a closed row of displaced atoms or by leaving a part of itself behind, which is no lone defect's route. Such forms, and the hops whose proposed paths do so, were set aside. "}, {"member": "Σ5 (310)[001] symmetric tilt boundary", "note": "For Cl in place of Au, with one Au vacancy, at the boundary: in this narrow cell it can travel through its periodic image, by a closed row of displaced atoms or by leaving a part of itself behind, which is no lone defect's route. Such forms, and the hops whose proposed paths do so, were set aside. For Cl in place of Au, with one Au vacancy, at the boundary: at its highest point along [001] the two sides have sheared by 0.4 Å, which one defect couldn't do to a wide boundary, so that barrier may depend on the cell's width. For Cl in place of Au, with one Au vacancy, at the boundary: its highest hop along [001] moves 3 atoms at once, by 6.9 Å in all, in a cell only 7.7 Å wide, so its barrier may depend on that width.", "PBEsol": 0.85, "RPBE": 0.61}]}, {"quantity": "segregation energy of the lowest state, in eV (negative where it's bound)", "methods_and_checks": ["r²SCAN forms and saddles in the DFT code, from a learned potential's search, with the other methods as single points on those structures, scaled to their own lattices. They're at 0 K, with one defect in a small periodic cell. Each activation energy counts from the lowest state in its own cell, so a boundary that binds the mover can have a higher one than the crystal and still carry more. H, B, C, N and O were made to travel only as interstitials. This sort missed its lab check, of activation energies in metals. Differences between guests in one metal were off by 0.41 eV, or 148% of their measured size. Differences between metals' self-diffusion were off by 0.50 eV, or 54% of their measured size. Most guests' measurements are of the triple product, which includes segregation, and were compared with the route's top over the guest in the perfect crystal. The median of three of our higher-energy boundaries stood for a polycrystal. Each was taken in its easiest direction, though a real polycrystal needs the harder ones too."], "members": [{"member": "Σ11 (113)[1-10] symmetric tilt boundary", "r²SCAN": -0.39, "RPBE": -0.33}, {"member": "Σ5 (210)[001] symmetric tilt boundary", "note": "For Cl in place of Au, with one Au vacancy, at the boundary: at its highest point along [001] the two sides have sheared by 0.4 Å, which one defect couldn't do to a wide boundary, so that barrier may depend on the cell's width. For Cl as an interstitial, or on a site beside an interstitial Au atom, at the boundary: in this narrow cell it can travel through its periodic image, by a closed row of displaced atoms or by leaving a part of itself behind, which is no lone defect's route. Such forms, and the hops whose proposed paths do so, were set aside. ", "r²SCAN": -0.68, "PBEsol": -0.89, "RPBE": -0.53}, {"member": "Σ5 (310)[001] symmetric tilt boundary", "note": "For Cl in place of Au, with one Au vacancy, at the boundary: in this narrow cell it can travel through its periodic image, by a closed row of displaced atoms or by leaving a part of itself behind, which is no lone defect's route. Such forms, and the hops whose proposed paths do so, were set aside. For Cl in place of Au, with one Au vacancy, at the boundary: at its highest point along [001] the two sides have sheared by 0.4 Å, which one defect couldn't do to a wide boundary, so that barrier may depend on the cell's width. For Cl in place of Au, with one Au vacancy, at the boundary: its highest hop along [001] moves 3 atoms at once, by 6.9 Å in all, in a cell only 7.7 Å wide, so its barrier may depend on that width.", "r²SCAN": -0.69, "PBEsol": -0.93, "RPBE": -0.58}]}, {"quantity": "activation energy in the easiest direction less the perfect crystal's, in eV", "methods_and_checks": ["r²SCAN forms and saddles in the DFT code, from a learned potential's search, with the other methods as single points on those structures, scaled to their own lattices. They're at 0 K, with one defect in a small periodic cell. Each activation energy counts from the lowest state in its own cell, so a boundary that binds the mover can have a higher one than the crystal and still carry more. H, B, C, N and O were made to travel only as interstitials. This sort missed its lab check, of activation energies in metals. Differences between guests in one metal were off by 0.41 eV, or 148% of their measured size. Differences between metals' self-diffusion were off by 0.50 eV, or 54% of their measured size. Most guests' measurements are of the triple product, which includes segregation, and were compared with the route's top over the guest in the perfect crystal. The median of three of our higher-energy boundaries stood for a polycrystal. Each was taken in its easiest direction, though a real polycrystal needs the harder ones too."], "members": [{"member": "Σ11 (113)[1-10] symmetric tilt boundary", "r²SCAN": 0.09, "PBEsol": 0.01, "RPBE": 0.04}, {"member": "Σ5 (210)[001] symmetric tilt boundary", "note": "For Cl in place of Au, with one Au vacancy, at the boundary: at its highest point along [001] the two sides have sheared by 0.4 Å, which one defect couldn't do to a wide boundary, so that barrier may depend on the cell's width. For Cl as an interstitial, or on a site beside an interstitial Au atom, at the boundary: in this narrow cell it can travel through its periodic image, by a closed row of displaced atoms or by leaving a part of itself behind, which is no lone defect's route. Such forms, and the hops whose proposed paths do so, were set aside. "}, {"member": "Σ5 (310)[001] symmetric tilt boundary", "note": "For Cl in place of Au, with one Au vacancy, at the boundary: in this narrow cell it can travel through its periodic image, by a closed row of displaced atoms or by leaving a part of itself behind, which is no lone defect's route. Such forms, and the hops whose proposed paths do so, were set aside. For Cl in place of Au, with one Au vacancy, at the boundary: at its highest point along [001] the two sides have sheared by 0.4 Å, which one defect couldn't do to a wide boundary, so that barrier may depend on the cell's width. For Cl in place of Au, with one Au vacancy, at the boundary: its highest hop along [001] moves 3 atoms at once, by 6.9 Å in all, in a cell only 7.7 Å wide, so its barrier may depend on that width.", "r²SCAN": 0.01, "PBEsol": -0.03}]}, {"quantity": "activation energy of that mover's dilute flux in the easiest direction less the perfect crystal's, in eV (with the segregation energy counted)", "methods_and_checks": ["r²SCAN forms and saddles in the DFT code, from a learned potential's search, with the other methods as single points on those structures, scaled to their own lattices. They're at 0 K, with one defect in a small periodic cell. Each activation energy counts from the lowest state in its own cell, so a boundary that binds the mover can have a higher one than the crystal and still carry more. H, B, C, N and O were made to travel only as interstitials. This sort missed its lab check, of activation energies in metals. Differences between guests in one metal were off by 0.41 eV, or 148% of their measured size. Differences between metals' self-diffusion were off by 0.50 eV, or 54% of their measured size. Most guests' measurements are of the triple product, which includes segregation, and were compared with the route's top over the guest in the perfect crystal. The median of three of our higher-energy boundaries stood for a polycrystal. Each was taken in its easiest direction, though a real polycrystal needs the harder ones too."], "members": [{"member": "Σ11 (113)[1-10] symmetric tilt boundary", "r²SCAN": -0.3, "PBEsol": -0.45, "RPBE": -0.29}, {"member": "Σ5 (210)[001] symmetric tilt boundary", "note": "For Cl in place of Au, with one Au vacancy, at the boundary: at its highest point along [001] the two sides have sheared by 0.4 Å, which one defect couldn't do to a wide boundary, so that barrier may depend on the cell's width. For Cl as an interstitial, or on a site beside an interstitial Au atom, at the boundary: in this narrow cell it can travel through its periodic image, by a closed row of displaced atoms or by leaving a part of itself behind, which is no lone defect's route. Such forms, and the hops whose proposed paths do so, were set aside. "}, {"member": "Σ5 (310)[001] symmetric tilt boundary", "note": "For Cl in place of Au, with one Au vacancy, at the boundary: in this narrow cell it can travel through its periodic image, by a closed row of displaced atoms or by leaving a part of itself behind, which is no lone defect's route. Such forms, and the hops whose proposed paths do so, were set aside. For Cl in place of Au, with one Au vacancy, at the boundary: at its highest point along [001] the two sides have sheared by 0.4 Å, which one defect couldn't do to a wide boundary, so that barrier may depend on the cell's width. For Cl in place of Au, with one Au vacancy, at the boundary: its highest hop along [001] moves 3 atoms at once, by 6.9 Å in all, in a cell only 7.7 Å wide, so its barrier may depend on that width.", "r²SCAN": -0.68, "RPBE": -0.65}]}]}